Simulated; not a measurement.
{"material": "I-42d CuPN₂(101) on R-3m RbTbSe₂(10-14)", "family": "junctions of semiconductors and insulators", "design": {"substrate": "RbTbSe2", "film": "CuPN2", "fit": 1}, "method": "One abrupt interface between two stoichiometric slabs in vacuum, at 0 K, with the film strained to the substrate. Indices are on the axes of each space group's standard setting. Each crystal was relaxed beforehand in r²SCAN+rVV10 in VASP. The learned potential PET-MAD ranked its faces and endings, and with D3 chose the arrangement, and but for magnetic metals and some other magnets set the film's thinning and inner displacements and each slab's far face, which DFT holds as they are. r²SCAN+rVV10 in our DFT code (PAW, 480 eV, dipole correction) relaxed up to 6 Å on each side of the interface, and the same atoms of each slab alone, for up to three pairs of endings. The values are those of the pair with the highest work of separation less the cost of its two cuts, which is the potential's less what the bare slabs gain in DFT. Band edges are those of the unstrained bulk crystals in HSE06, plus any spin–orbit shift from r²SCAN in VASP, lined up by the atoms' potentials in each slab's middle, and followed to the interface along any field there.", "check_against_measurements": {"summary": "The valence offsets were compared with published measurements on 103 pairs, whatever face was measured, and the conduction offsets on 40, many of them derived from measured gaps. They were 0.91 and 0.93 eV off (root mean square). Half of the valence offsets were within 0.38 eV, but 19 missed by over 1 eV, and the worst by 3.9 eV. Sorted afterwards, those with a face that is said to be made neutral by a partly filled plane, or with a warning of a field, did no better than predicting no change, and those with a gap of over 6 eV were about 1.2 eV off. The work and the dipole are unchecked. About a fifth of the library was added after this comparison: most of its magnets, ordered alloys and semimetals, every crystal of over 24 atoms, and those with Pr, Nd or a noble gas.", "properties": {"valence offset": {"bar": "missed, with a mean error in a change of 0.92 eV, against a bar of 0.35 and 1.76 for predicting no change", "least_change_taken_as_resolved": "0.95 eV"}, "conduction offset": {"bar": "missed, with a mean error in a change of 0.70 eV, against a bar of 0.35 and 1.42 for predicting no change", "least_change_taken_as_resolved": "0.95 eV"}}}, "known_limit": "Where our DFT code holds a lanthanide's 4f shell in the core, it uses pslibrary's PAW files with an added f projector. That projector was set by agreement with VASP, so a repeat in VASP isn't wholly independent. Our DFT code often warns that a k-mesh, which is shifted off Γ, lacks the crystal's symmetry. For 107 bulk crystals with that warning, the HSE06 gaps were within 0.1 eV of VASP's. Its effect on the slabs is untested.", "warnings": ["The 4f electrons of Tb are held in the core, as for a trivalent atom, by pslibrary's PAW files with an added f projector that was set by agreement with VASP.", "Nothing tests how far the two crystals would react in time, or whether this interface could be grown. Other faces, endings or oxygen contents can give very different values."], "caution": "Some of these results are doubtful; see the notes after them.", "substrate": {"formula": "RbTbSe2", "space_group": "R-3m", "lattice_lengths_A": [4.215, 4.215, 23.7], "face": "(10-14)", "cells_in_the_ending": 1, "outer_planes_before_relaxing": "RbTbSe, Se at 0.4 Å", "on_the_relaxed_bare_face": "each element's outermost atom lies at a depth of 0.0 Å for Rb, 0.0 Å for Se and 0.5 Å for Tb", "hse06_gap_eV": 2.54, "r2scan_rvv10_gap_without_spin_orbit_coupling_eV": 2.22, "spin_orbit_coupling_included": true, "bare_ionisation_energy_eV": 4.82, "bare_electron_affinity_eV": 2.28}, "film": {"formula": "CuPN2", "space_group": "I-42d", "lattice_lengths_A": [4.45, 4.45, 7.667], "face": "(101)", "cells_in_the_ending": 2, "outer_planes_before_relaxing": "Cu, N at 0.5 Å, Cu at 1.0 Å, P₂N₂ at 1.8 Å", "on_the_relaxed_bare_face": "each element's outermost atom lies at a depth of 0.0 Å for Cu, 0.1 Å for N and 1.6 Å for P", "note": "The lattice lengths are the unstrained crystal's, and the bare levels the strained film's.", "hse06_gap_eV": 3.29, "r2scan_rvv10_gap_without_spin_orbit_coupling_eV": 2.12, "spin_orbit_coupling_included": true, "bare_ionisation_energy_eV": 6.13, "bare_electron_affinity_eV": 2.84}, "fit": "4 cells of CuPN₂(101) on 2 of RbTbSe₂(10-14), with [10-1] along [1-210], in 78.2 Å² and 208 atoms; the film is strained by +4.3% and −4.9% in the plane and +0.0% along its normal", "values": {"valence_offset_eV": -0.31, "conduction_offset_eV": 0.44, "work_of_separation_J_per_m2": 1.39, "shortest_distance_across_A": 2.27, "interface_dipole_eV": 1.0, "alignment": "straddling (type I), with the lower conduction edge in RbTbSe₂ and the higher valence edge in RbTbSe₂"}, "standard_errors": {}, "definitions": {"valence_offset_eV": "The film's valence edge less the substrate's.", "conduction_offset_eV": "The film's conduction edge less the substrate's.", "work_of_separation_J_per_m2": "The energy to part the interface into two relaxed slabs, with the film still strained.", "shortest_distance_across_A": "The shortest distance between an atom of the substrate and one of the film.", "interface_dipole_eV": "How far joining raises the film's levels against the substrate's, from where a common vacuum level puts them."}, "search": ["the learned potential PET-MAD, with D3's dispersion, relaxed 32 placings, and has a work of separation of 1.49 J/m² for this one", "RbTbSe₂ ends, before relaxing and in one cell of its face, in RbTbSe, Se at 0.4 Å", "CuPN₂(101) is made neutral by a partly filled outer plane, and ends, before relaxing and in 2 cells of its face, in Cu, N at 0.5 Å, Cu at 1.0 Å, P₂N₂ at 1.8 Å", "the potential has no spin, and was given Y in place of Tb"], "other_endings": [], "bonding": "shortest distance across 2.27 Å (N–Tb, the film's atom first); contacts within 1.17 times their covalent radii and 0.7 Å of both atoms' shortest: N–Tb 1.3 per nm² at 2.27 Å, Cu–Se 5.1 per nm² at 2.29–2.36 Å, N–Rb 2.6 per nm² at 2.71–3.13 Å, P–Rb 2.6 per nm² at 3.50 Å", "structure": {"cell_A": [[8.43, 0.0, 0.0], [0.0, 9.279, 0.0], [0.0, 0.0, 50.4]], "symbols": "Se Rb Tb Se Se Rb Tb Se Se Rb Tb Se Se Rb Tb Se Se Rb Tb Se Se Rb Tb Se Se Rb Tb Se Se Rb Tb Se Se Rb Tb Se Se Rb Tb Se Se Rb Tb Se Se Rb Tb Se Cu N Cu N N P P N N P P N N Cu Cu N N Cu Cu N N P P N N P P N N Cu Cu N N Cu Cu N N P P N N P P N N Cu Cu N N Cu Cu N N P P N N P P N N Cu Cu N N Cu Cu N N P P N N P P N N Cu N Cu Cu N Cu N N P P N N P P N N Cu Cu N N Cu Cu N N P P N N P P N N Cu Cu N N Cu Cu N N P P N N P P N N Cu Cu N N Cu Cu N N P P N N P P N N Cu Cu N N Cu Cu N N P P N N P P N N Cu N Cu", "substrate_atoms": 48, "positions_from_the_learned_potential_A": [[0.0, 2.42, 6.54], [2.11, 8.93, 6.54], [2.11, 4.23, 7.02], [4.21, 6.23, 6.99], [2.11, 4.3, 9.78], [4.22, 1.59, 9.85], [4.21, 6.3, 9.87], [2.11, 8.23, 10.08], [0.0, 6.2, 12.77], [2.11, 3.53, 12.99], [2.11, 8.17, 12.99], [4.22, 0.87, 13.2], [2.11, 8.12, 15.88], [4.22, 5.45, 16.1], [4.22, 0.81, 16.1], [2.11, 2.78, 16.31], [0.0, 0.74, 18.97], [2.08, 7.34, 19.29], [2.11, 2.7, 19.22], [4.21, 4.62, 19.37], [2.04, 2.55, 22.1], [8.3, 9.21, 23.29], [0.04, 4.61, 22.34], [2.12, 6.45, 22.53], [4.22, 2.42, 6.54], [6.33, 8.93, 6.54], [6.32, 4.23, 7.02], [8.43, 6.23, 6.99], [6.32, 4.3, 9.78], [0.0, 1.59, 9.85], [8.43, 6.3, 9.87], [6.32, 8.23, 10.08], [4.22, 6.2, 12.77], [6.32, 3.53, 12.99], [6.32, 8.17, 12.99], [8.43, 0.87, 13.2], [6.32, 8.12, 15.88], [8.43, 5.45, 16.1], [8.43, 0.81, 16.1], [6.32, 2.78, 16.31], [4.21, 0.73, 18.91], [6.35, 7.34, 19.18], [6.32, 2.68, 19.22], [0.0, 4.64, 19.47], [6.39, 2.54, 22.11], [4.16, 9.23, 22.05], [4.29, 4.59, 22.35], [6.39, 6.5, 22.31], [4.82, 4.68, 43.86], [5.84, 6.24, 43.8], [7.1, 4.87, 43.08], [4.4, 8.09, 42.43], [0.28, 5.81, 42.47], [5.59, 6.94, 42.4], [1.46, 4.63, 42.49], [2.75, 5.43, 41.78], [6.97, 7.77, 41.89], [4.08, 4.65, 41.36], [8.34, 6.98, 41.42], [5.25, 5.82, 41.14], [1.05, 8.15, 41.18], [6.78, 4.62, 40.45], [2.57, 6.97, 40.55], [3.85, 8.51, 39.9], [8.05, 6.22, 39.94], [5.11, 6.93, 39.46], [0.88, 4.6, 39.5], [6.64, 8.1, 38.63], [2.43, 5.78, 38.62], [7.82, 6.95, 38.51], [3.59, 4.64, 38.49], [4.94, 5.42, 37.99], [0.73, 7.74, 37.99], [6.29, 4.63, 37.52], [2.08, 6.95, 37.52], [7.46, 5.77, 37.4], [3.24, 8.09, 37.4], [0.54, 4.61, 36.54], [4.75, 6.93, 36.54], [6.04, 8.53, 36.08], [1.82, 6.21, 36.08], [7.28, 6.9, 35.63], [3.06, 4.58, 35.63], [0.35, 8.1, 34.78], [4.57, 5.78, 34.78], [1.52, 6.95, 34.64], [5.73, 4.63, 34.64], [7.07, 5.42, 34.14], [2.85, 7.74, 34.14], [8.42, 4.63, 33.67], [4.2, 6.95, 33.67], [1.15, 5.77, 33.55], [5.37, 8.09, 33.55], [2.66, 4.61, 32.69], [6.88, 6.93, 32.69], [8.16, 8.53, 32.23], [3.95, 6.21, 32.23], [0.97, 6.9, 31.77], [5.19, 4.58, 31.77], [2.48, 8.1, 30.93], [6.69, 5.78, 30.93], [3.64, 6.95, 30.79], [7.86, 4.63, 30.79], [0.76, 5.42, 30.29], [4.98, 7.74, 30.29], [2.12, 4.63, 29.81], [6.34, 6.96, 29.83], [3.28, 5.78, 29.69], [7.5, 8.11, 29.7], [4.81, 4.65, 28.84], [0.62, 6.94, 28.83], [1.87, 8.52, 28.38], [6.11, 6.2, 28.42], [3.16, 7.0, 27.75], [7.39, 4.68, 27.73], [4.75, 8.19, 27.22], [0.5, 5.84, 27.15], [5.88, 7.01, 26.97], [1.64, 4.68, 26.9], [3.0, 5.45, 26.46], [7.23, 7.78, 26.54], [4.37, 4.7, 25.96], [0.09, 6.94, 25.85], [5.52, 5.86, 25.91], [1.26, 8.15, 25.82], [2.65, 7.47, 24.62], [4.24, 8.54, 24.6], [5.31, 7.0, 24.28], [4.82, 0.04, 43.86], [5.84, 1.6, 43.8], [7.1, 0.23, 43.08], [4.4, 3.45, 42.43], [0.28, 1.17, 42.47], [5.59, 2.3, 42.4], [1.46, 9.27, 42.49], [2.75, 0.79, 41.78], [6.97, 3.13, 41.89], [4.08, 0.01, 41.36], [8.34, 2.35, 41.42], [5.25, 1.18, 41.14], [1.05, 3.51, 41.18], [6.78, 9.26, 40.45], [2.57, 2.33, 40.55], [3.85, 3.87, 39.9], [8.05, 1.58, 39.94], [5.11, 2.29, 39.46], [0.88, 9.24, 39.5], [6.64, 3.46, 38.63], [2.43, 1.14, 38.62], [7.82, 2.31, 38.51], [3.59, 9.28, 38.49], [4.94, 0.78, 37.99], [0.73, 3.1, 37.99], [6.29, 9.27, 37.52], [2.08, 2.31, 37.52], [7.46, 1.13, 37.4], [3.24, 3.45, 37.4], [0.54, 9.25, 36.54], [4.75, 2.29, 36.54], [6.04, 3.89, 36.08], [1.82, 1.57, 36.08], [7.28, 2.26, 35.63], [3.06, 9.22, 35.63], [0.35, 3.46, 34.78], [4.57, 1.14, 34.78], [1.52, 2.31, 34.64], [5.73, 9.27, 34.64], [7.07, 0.78, 34.14], [2.85, 3.1, 34.14], [8.42, 9.27, 33.67], [4.2, 2.31, 33.67], [1.15, 1.13, 33.55], [5.37, 3.45, 33.55], [2.66, 9.25, 32.69], [6.88, 2.29, 32.69], [8.16, 3.89, 32.23], [3.95, 1.57, 32.23], [0.97, 2.26, 31.77], [5.19, 9.22, 31.77], [2.48, 3.46, 30.93], [6.69, 1.14, 30.93], [3.64, 2.31, 30.79], [7.86, 9.27, 30.79], [0.76, 0.78, 30.29], [4.98, 3.1, 30.29], [2.12, 9.27, 29.81], [6.34, 2.32, 29.82], [3.28, 1.14, 29.7], [7.5, 3.47, 29.69], [4.81, 0.03, 28.88], [0.62, 2.3, 28.81], [1.88, 3.89, 28.37], [6.1, 1.57, 28.39], [3.12, 2.37, 27.69], [7.39, 0.06, 27.74], [4.71, 3.54, 27.14], [0.51, 1.21, 27.13], [5.88, 2.37, 26.93], [1.64, 0.03, 26.9], [3.01, 0.78, 26.49], [7.22, 3.14, 26.51], [4.37, 0.02, 25.97], [0.09, 2.32, 25.82], [5.51, 1.22, 25.84], [1.26, 3.53, 25.82], [2.4, 3.37, 24.29], [4.25, 4.03, 24.51], [5.37, 2.43, 24.26]], "relaxed_positions_A": [[0.0, 2.42, 6.54], [2.11, 8.93, 6.54], [2.11, 4.23, 7.02], [4.21, 6.23, 6.99], [2.11, 4.3, 9.78], [4.22, 1.59, 9.85], [4.21, 6.3, 9.87], [2.11, 8.23, 10.08], [0.0, 6.2, 12.77], [2.11, 3.53, 12.99], [2.11, 8.17, 12.99], [4.22, 0.87, 13.2], [2.11, 8.12, 15.88], [4.22, 5.45, 16.1], [4.22, 0.81, 16.1], [2.11, 2.78, 16.31], [0.0, 0.74, 18.99], [2.08, 7.36, 19.24], [2.12, 2.68, 19.18], [4.22, 4.63, 19.38], [2.05, 2.53, 22.09], [8.28, 9.25, 23.32], [0.05, 4.57, 22.24], [2.13, 6.47, 22.48], [4.22, 2.42, 6.54], [6.33, 8.93, 6.54], [6.32, 4.23, 7.02], [8.43, 6.23, 6.99], [6.32, 4.3, 9.78], [0.0, 1.59, 9.85], [8.43, 6.3, 9.87], [6.32, 8.23, 10.08], [4.22, 6.2, 12.77], [6.32, 3.53, 12.99], [6.32, 8.17, 12.99], [8.43, 0.87, 13.2], [6.32, 8.12, 15.88], [8.43, 5.45, 16.1], [8.43, 0.81, 16.1], [6.32, 2.78, 16.31], [4.22, 0.73, 18.93], [6.35, 7.36, 19.18], [6.31, 2.67, 19.18], [0.01, 4.64, 19.46], [6.39, 2.52, 22.11], [4.16, 9.22, 22.07], [4.27, 4.54, 22.34], [6.41, 6.47, 22.36], [4.83, 4.72, 43.93], [5.85, 6.27, 43.87], [7.11, 4.9, 43.15], [4.41, 8.12, 42.5], [0.29, 5.84, 42.54], [5.6, 6.97, 42.47], [1.47, 4.67, 42.56], [2.75, 5.47, 41.84], [6.98, 7.81, 41.95], [4.09, 4.68, 41.43], [8.35, 7.02, 41.48], [5.26, 5.85, 41.21], [1.06, 8.18, 41.25], [6.79, 4.65, 40.52], [2.58, 7.01, 40.62], [3.86, 8.54, 39.97], [8.06, 6.25, 40.01], [5.12, 6.97, 39.53], [0.89, 4.64, 39.57], [6.65, 8.14, 38.69], [2.44, 5.81, 38.69], [7.82, 6.99, 38.57], [3.6, 4.67, 38.56], [4.95, 5.45, 38.06], [0.74, 7.77, 38.06], [6.3, 4.66, 37.59], [2.08, 6.98, 37.59], [7.47, 5.81, 37.46], [3.25, 8.13, 37.46], [0.54, 4.64, 36.6], [4.76, 6.96, 36.6], [6.04, 8.56, 36.14], [1.83, 6.24, 36.14], [7.29, 6.94, 35.69], [3.07, 4.62, 35.69], [0.36, 8.14, 34.84], [4.58, 5.82, 34.84], [1.53, 6.98, 34.71], [5.74, 4.66, 34.71], [7.08, 5.45, 34.21], [2.86, 7.77, 34.21], [8.42, 4.66, 33.74], [4.21, 6.98, 33.74], [1.16, 5.81, 33.61], [5.38, 8.13, 33.61], [2.67, 4.64, 32.75], [6.88, 6.96, 32.75], [8.17, 8.56, 32.29], [3.95, 6.24, 32.29], [0.98, 6.94, 31.84], [5.2, 4.62, 31.84], [2.49, 8.14, 30.99], [6.7, 5.82, 30.99], [3.65, 6.98, 30.86], [7.86, 4.66, 30.86], [0.77, 5.45, 30.36], [4.99, 7.77, 30.36], [2.13, 4.66, 29.88], [6.34, 6.99, 29.89], [3.29, 5.82, 29.75], [7.5, 8.15, 29.74], [4.82, 4.66, 28.87], [0.64, 6.95, 28.91], [1.88, 8.55, 28.45], [6.13, 6.24, 28.46], [3.18, 6.99, 27.84], [7.39, 4.64, 27.87], [4.76, 8.21, 27.25], [0.5, 5.84, 27.2], [5.89, 7.01, 27.0], [1.66, 4.68, 26.96], [3.0, 5.47, 26.51], [7.23, 7.79, 26.54], [4.36, 4.7, 25.98], [0.14, 6.98, 25.97], [5.5, 5.87, 25.93], [1.27, 8.18, 25.91], [2.51, 7.4, 24.6], [4.15, 8.49, 24.68], [5.29, 7.03, 24.28], [4.83, 0.08, 43.93], [5.85, 1.63, 43.87], [7.11, 0.26, 43.15], [4.41, 3.48, 42.5], [0.29, 1.21, 42.54], [5.6, 2.33, 42.47], [1.47, 9.3, 42.56], [2.75, 0.83, 41.84], [6.98, 3.17, 41.95], [4.09, 0.04, 41.43], [8.35, 2.38, 41.48], [5.26, 1.21, 41.21], [1.06, 3.54, 41.25], [6.79, 9.29, 40.52], [2.58, 2.37, 40.62], [3.86, 3.9, 39.97], [8.06, 1.61, 40.01], [5.12, 2.33, 39.53], [0.89, 9.28, 39.57], [6.65, 3.5, 38.69], [2.44, 1.18, 38.69], [7.82, 2.35, 38.57], [3.6, 9.31, 38.56], [4.95, 0.81, 38.06], [0.74, 3.13, 38.06], [6.3, 9.3, 37.59], [2.08, 2.34, 37.59], [7.47, 1.17, 37.46], [3.25, 3.49, 37.46], [0.54, 9.28, 36.6], [4.76, 2.32, 36.6], [6.04, 3.92, 36.14], [1.83, 1.61, 36.14], [7.29, 2.3, 35.69], [3.07, 9.26, 35.69], [0.36, 3.5, 34.84], [4.58, 1.18, 34.84], [1.53, 2.35, 34.71], [5.74, 9.3, 34.71], [7.08, 0.81, 34.21], [2.86, 3.13, 34.21], [8.42, 9.3, 33.74], [4.21, 2.34, 33.74], [1.16, 1.17, 33.61], [5.38, 3.49, 33.61], [2.67, 9.28, 32.75], [6.88, 2.32, 32.75], [8.17, 3.92, 32.29], [3.95, 1.61, 32.29], [0.98, 2.3, 31.84], [5.2, 9.26, 31.84], [2.49, 3.5, 30.99], [6.7, 1.18, 30.99], [3.65, 2.35, 30.86], [7.86, 9.3, 30.86], [0.77, 0.81, 30.36], [4.99, 3.13, 30.36], [2.13, 9.3, 29.88], [6.34, 2.35, 29.87], [3.28, 1.18, 29.75], [7.5, 3.5, 29.74], [4.82, 0.03, 28.91], [0.62, 2.32, 28.86], [1.89, 3.92, 28.44], [6.09, 1.61, 28.44], [3.14, 2.36, 27.81], [7.38, 0.03, 27.85], [4.71, 3.55, 27.18], [0.49, 1.2, 27.19], [5.87, 2.38, 26.97], [1.67, 0.06, 26.99], [3.02, 0.82, 26.55], [7.22, 3.15, 26.54], [4.36, 0.04, 26.01], [0.1, 2.34, 25.9], [5.5, 1.23, 25.86], [1.27, 3.53, 25.87], [2.4, 3.22, 24.31], [4.2, 4.02, 24.55], [5.39, 2.45, 24.24]], "largest_force_eV_per_A": 0.047}, "notes_on_the_results": {"warnings": ["Alone, the slab of CuPN₂ has states deep in its gap, as a face that isn't fully reconstructed does. Its bare levels, the dipole and the work may therefore be far from a real surface's, and so may the line-up where the crystals hardly bond.", "The joined cell has next to no gap in r²SCAN, so the offsets depend on how the states there are filled.", "The joined cell has rearranged, moving an atom of Cu in CuPN₂ by 1.2 Å, and another search could end elsewhere.", "Alone, the slab of CuPN₂ has rearranged, moving an atom of Cu by 1.4 Å, much as in the joined cell. Its bare levels are that slab's, and the work is measured against it."]}, "run_times": ["structure search with the learned potential PET-MAD and D3 (208 atoms): 861 s on 16 vCPUs (AMD EPYC).", "r²SCAN+rVV10 potentials and edges of a bulk crystal in our DFT code, 2 runs (4 to 8 atoms): 6 s each on 16 vCPUs (AMD EPYC).", "HSE06 band edges of a bulk crystal in our DFT code (4 atoms): 34 s on 16 vCPUs (AMD EPYC).", "HSE06 band edges of a bulk crystal in our DFT code (8 atoms): 8 s on 16 vCPUs (AMD EPYC).", "r²SCAN+rVV10 relaxation of a slab in our DFT code, 3 runs (48 to 208 atoms): 21 to 607 s each on 16 vCPUs (AMD EPYC).", "r²SCAN+rVV10 single point of a slab in our DFT code, 3 runs (48 to 208 atoms): 33 to 326 s each on 16 vCPUs (AMD EPYC)."]}